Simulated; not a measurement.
{"property": "segregation of a dopant, solute or vacancy to a planar fault", "host": "Ru", "host_structure": "hcp", "fault": "top of the slip by 1/3[-1 2 -1 0] on (1 0 -1 0)", "guest": "P on a site of Ru", "series": ["Guests on sites of Ru at the top of the slip by 1/3[-1 2 -1 0] on (1 0 -1 0) in hcp Ru"], "definition": "A segregation energy is that of the cell with the guest at a site, less that with it at the reference, 10.2 Å from the fault's middle. A negative one means that the fault binds the guest. The crystal has slipped by 0.40 of the vector, where its energy is highest, so a negative one lowers the barrier to slip.", "method": "r²SCAN, with plane waves and PAW, in a fixed periodic cell of 144 sites, in which the faults lie 21 Å apart and the guest 10.1 Å from its images. The learned potential PET-MAD, which knows no charge, relaxed 15 starts, with the guest or its neighbours pushed off each site. r²SCAN relaxed every atom, from each ideal site, keeping each start's symmetry, with each atomic plane's centre held sideways. The plane waves faded out smoothly about a cutoff of 450 eV, with Gaussian smearing of 0.2 eV, and energies are taken to zero width. It was relaxed on 4×4×1 k-points, and its energy is on 6×6×2. The DFT code's search for lower electronic states ran on each final structure, on the coarser mesh, and included magnetic ones. PBEsol and RPBE repeated the main sites as single points on r²SCAN's structures, at 360 and 360 eV. The structures were scaled by 0.996 for PBEsol and 1.011 for RPBE, which brings the pure host to that functional's own volume. There is no spin–orbit coupling, and no vibration or temperature. Neighbours are listed out to 3.22 Å, or to 1.22 times the nearest one's distance if that is more.", "known_errors": "These segregation energies haven't been checked against measurements. Wider or longer cells, or denser k-meshes, moved the energies of ten substitutional solutes in nonmagnetic elemental metals by 0.005 eV (5%) on average, and at most by 0.02. Larger cells weren't tried in compounds. A search with three times the starts and no symmetry changed one of 13 cases drawn at random, none of them an interstitial, by over 0.01 eV. That was Ni in TiN, by 0.06, which can leave its site in several directions. A metal's expansion is an estimate, corrected by the finer mesh's stress and a guessed stiffness, and can differ by 0.05 Å from its relaxed structure's.", "doubts": ["Some of these results are doubtful; see the notes after them."], "segregation_energy_on_the_site_nearest_the_fault's_middle_eV": {"r2SCAN": -0.616, "PBEsol": -0.585, "RPBE": -0.577}, "agreement": "The methods agree on the sign. They span 0.039, or 7% of their mean size.", "lowest_site_near_the_fault": {"height_ang": -1.73, "segregation_energy_eV": {"r2SCAN": -0.978, "PBEsol": -0.949, "RPBE": -0.911}}, "sites": [{"height_ang": -0.83, "segregation_energy_eV": {"r2SCAN": -0.616, "PBEsol": -0.585, "RPBE": -0.577}, "r2SCAN": {"without_the_guest": {"neighbours_ang": "1 Ru at 2.570, 4 Ru at 2.678, 2 Ru at 2.704, 2 Ru at 2.724, 2 Ru at 2.911, 2 Ru at 3.152", "bader_charge_e": 0.0}, "neighbours_ang": "1 Ru at 2.498, 2 Ru at 2.578, 1 Ru at 2.586, 3 Ru at 2.617, 1 Ru at 2.622, 1 Ru at 2.816, 2 Ru at 3.109", "move_off_the_site_ang": 0.19, "bader_charge_e": -0.34, "segregation_on_the_coarser_mesh_eV": -0.625}}, {"height_ang": -1.73, "segregation_energy_eV": {"r2SCAN": -0.978, "PBEsol": -0.949, "RPBE": -0.911}, "r2SCAN": {"without_the_guest": {"neighbours_ang": "1 Ru at 2.570, 2 Ru at 2.589, 2 Ru at 2.639, 4 Ru at 2.678, 2 Ru at 2.704", "bader_charge_e": 0.0}, "neighbours_ang": "1 Ru at 2.418, 2 Ru at 2.511, 1 Ru at 2.531, 1 Ru at 2.619, 3 Ru at 2.660, 2 Ru at 2.806, 1 Ru at 2.811", "move_off_the_site_ang": 0.08, "bader_charge_e": -0.35, "segregation_on_the_coarser_mesh_eV": -1.006}}, {"height_ang": -3.2, "segregation_energy_eV": {"r2SCAN": -0.172}, "r2SCAN": {"without_the_guest": {"neighbours_ang": "2 Ru at 2.589, 4 Ru at 2.647, 2 Ru at 2.704, 4 Ru at 2.725", "bader_charge_e": 0.01}, "neighbours_ang": "2 Ru at 2.589, 2 Ru at 2.598, 4 Ru at 2.611, 1 Ru at 2.740, 1 Ru at 2.750, 1 Ru at 2.872, 1 Ru at 2.881", "move_off_the_site_ang": 0.15, "bader_charge_e": -0.35, "segregation_on_the_coarser_mesh_eV": -0.21}}, {"height_ang": -8.68, "segregation_energy_eV": {"r2SCAN": -0.026}, "r2SCAN": {"without_the_guest": {"neighbours_ang": "6 Ru at 2.642, 2 Ru at 2.696, 4 Ru at 2.704", "bader_charge_e": 0.0}, "neighbours_ang": "4 Ru at 2.621, 2 Ru at 2.654, 2 Ru at 2.665, 2 Ru at 2.726, 2 Ru at 2.752", "move_off_the_site_ang": 0.04, "bader_charge_e": -0.37, "segregation_on_the_coarser_mesh_eV": -0.032}}, {"height_ang": 10.25, "role": "the reference", "stands_at_eV": 0.0, "r2SCAN": {"without_the_guest": {"neighbours_ang": "6 Ru at 2.642, 6 Ru at 2.705", "bader_charge_e": 0.0}, "neighbours_ang": "6 Ru at 2.629, 2 Ru at 2.704, 2 Ru at 2.726, 2 Ru at 2.732", "move_off_the_site_ang": 0.01, "bader_charge_e": -0.38}}], "relaxation_volume_at_the_reference_from_the_cell's_pressure_r2SCAN_ang3": -1.3, "clean_fault_r2SCAN": {"energy_mJ_per_m2": 1213, "expansion_along_the_normal_ang": 0.19, "volume_for_each_site_ang3": 13.62}, "perfect_crystal_r2SCAN": {"space_group": "P6_3/mmc (194)", "unstrained_cell_to_which_the_indices_refer": {"a_ang": 2.704, "b_ang": 2.704, "c_ang": 4.263, "alpha": 90.0, "beta": 90.0, "gamma": 120.0}, "bulk_modulus_at_fixed_shape_and_sites_GPa": 338}, "structures_r2SCAN": {"about": "The atoms are those nearest the guest, in Å from it, with z along the fault's normal.", "cell_ang": [[5.409, -8.525, 0.0], [5.409, 8.525, 0.0], [0.27, 0.0, 21.272]], "at_a_height_of_-0.83_ang": ["P 0.000 0.000 0.000", "Ru 0.208 0.000 2.490", "Ru 1.270 2.129 -0.704", "Ru 1.270 -2.129 -0.704", "Ru 1.292 0.000 -2.240", "Ru -1.375 2.114 -0.694", "Ru -1.375 -2.114 -0.694", "Ru 2.609 0.000 0.227", "Ru -1.407 0.000 -2.213", "Ru -2.809 0.000 0.198", "Ru -1.170 2.226 1.827", "Ru -1.170 -2.226 1.827", "Ru 1.598 2.201 1.843", "Ru 1.598 -2.201 1.843", "Ru -0.058 2.133 -2.989", "Ru -0.058 -2.133 -2.989", "Ru -2.472 0.000 2.728", "Ru 2.928 0.000 2.739", "Ru -0.051 4.282 0.186", "Ru -0.051 -4.282 0.186", "Ru 2.651 2.133 -2.979", "Ru 2.651 -2.133 -2.979", "Ru 3.993 0.000 -2.173", "Ru -0.059 0.000 -4.557", "Ru 3.988 -2.130 -0.703", "Ru 3.988 2.130 -0.703", "Ru -2.759 -2.132 -2.977", "Ru -2.759 2.132 -2.977", "Ru -4.119 0.000 -2.193", "Ru 0.213 2.121 4.164"], "at_the_reference": ["P 0.000 0.000 0.000", "Ru 0.001 -2.130 -1.537", "Ru 0.001 2.130 -1.537", "Ru -1.341 -2.120 0.786", "Ru -1.341 2.120 0.786", "Ru 1.343 -2.120 0.786", "Ru 1.343 2.120 0.786", "Ru -1.371 0.000 -2.330", "Ru 1.373 0.000 -2.330", "Ru -2.725 0.000 0.002", "Ru 2.726 0.000 0.002", "Ru 1.350 0.000 2.375", "Ru -1.349 0.000 2.377", "Ru -2.711 -2.143 -1.548", "Ru -2.711 2.143 -1.548", "Ru 2.712 -2.143 -1.549", "Ru 2.712 2.143 -1.549", "Ru 0.001 -2.133 3.142", "Ru 0.001 2.133 3.142", "Ru 0.001 4.243 0.018", "Ru 0.001 -4.243 0.018", "Ru -1.351 -2.134 -3.883", "Ru -1.351 2.134 -3.883", "Ru 1.352 -2.134 -3.883", "Ru 1.352 2.134 -3.883", "Ru 4.061 -2.136 0.792", "Ru 4.061 2.136 0.792", "Ru -2.707 -2.132 3.140", "Ru -2.707 2.132 3.140", "Ru 0.000 0.000 -4.663"]}, "notes_on_the_results": {"doubts": ["The two farthest sites differ by 0.026 eV, or 3% of the largest energy near the fault, so the reference is that uncertain."]}, "run_times": ["r²SCAN relaxation of the perfect crystal, in the DFT code (2 atoms): 19 s on 8 vCPUs (AMD EPYC).", "r²SCAN single points of the perfect crystal, in the DFT code (18 atoms): 277 s on 8 vCPUs (AMD EPYC).", "r²SCAN relaxations and single points along a slip, in the DFT code (18 atoms): 1,127 s on 16 vCPUs (AMD EPYC).", "a search of a guest's sites and forms on the learned potential PET-MAD (144 atoms): 42 s on 16 vCPUs (Intel Xeon).", "r²SCAN runs of the wide cell without a guest, in the DFT code, 2 runs (144 atoms): 187 to 1,258 s each on 16 vCPUs (AMD EPYC).", "r²SCAN relaxation and single point of a guest at one site, in the DFT code, 5 runs (144 atoms): 3,857 to 5,089 s each on 16 vCPUs (AMD EPYC, Intel Xeon).", "PBEsol search for the perfect crystal's volume, in the DFT code (2 atoms): 7 s on 8 vCPUs (AMD EPYC).", "PBEsol single points on r²SCAN's structures, in the DFT code, 3 runs (144 atoms): 849 to 1,039 s each on 16 vCPUs (AMD EPYC).", "RPBE search for the perfect crystal's volume, in the DFT code (2 atoms): 9 s on 8 vCPUs (AMD EPYC).", "RPBE single points on r²SCAN's structures, in the DFT code, 3 runs (144 atoms): 802 to 1,054 s each on 16 vCPUs (AMD EPYC, Intel Xeon)."]}